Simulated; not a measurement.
{"series": "Selective deposition: MoCp₂H₂ [bis(cyclopentadienyl)dihydridomolybdenum] on a layer of each inhibitor on bare Mo(110)", "what_changes": "the inhibitor", "about": "These values are gathered from the members' own records, and the series may have further members that aren't given here. A pair of members is compared in the methods that have both. The methods disagree on it if two put it in opposite orders, each by more than any stated margin, and it's otherwise too close to tell if one is within that margin. Signs are counted likewise. A percentage is null where the mean size is within the margin. Agreement between methods doesn't show that they're right.", "quantities": [{"quantity": "the whole precursor's adsorption energy on the full layer, in eV", "methods_and_checks": ["Plane-wave PAW DFT on slabs in the DFT code. Learned potentials proposed the structures, r²SCAN+rVV10 converged them, and any other method is a single point on those. Energies have no zero-point terms. Each member has the fastest of its searched reactions, by transition-state theory at 250 °C and 10 Pa, so the sort can change along the series. A product can fall back until its by-product leaves, or until a further step uses it up, which is assumed to take a second. An H atom that splits off an arriving molecule on a metal is assumed not to return. The layer is one packing in a small periodic cell, on an ideal slab, and a missing molecule repeats in every cell. A real layer has a range of gaps, and boundaries and dirt, and can spread aside to make room. A co-reactant can also change it, as by hydrolysing a silane's remaining ligands. So these numbers don't say whether a real film grows. No barrier in a layer has been checked against a measurement. Forty cases on layers were searched again, from another seed and with twice the effort. In r²SCAN+rVV10, 76 bound states moved by 0.06 eV on average (5% of the binding), and three were lower by 0.2 to 0.9 eV. 126 reactions' tops moved by 0.15 eV (13% of their mean distance from the gas's level): 12 were lower by 0.2 to 1.3 eV, and 14 higher by 0.2 to 1.0. So the fastest rate at 250 °C moved over a hundredfold on 17 of 75 faces. Both searches share their potentials and their rules for sites, and can miss the same path. These are calculated steps on ideal slabs, and no forecast of whether or where a film grows, even where the methods agree. A rule that we built on such steps called 22 of 50 published cases of selective deposition rightly (44%), where always saying “no selectivity” gets 25."], "members": [{"member": "AcOH [acetic acid]", "r²SCAN+rVV10": -0.84, "rev-vdW-DF2": -0.71, "optB88-vdW": -0.96}, {"member": "BuSH [butanethiol]", "r²SCAN+rVV10": -0.41, "rev-vdW-DF2": -0.35, "optB88-vdW": -0.53}, {"member": "Hacac [acetylacetone (enol)]", "r²SCAN+rVV10": -0.61, "rev-vdW-DF2": -0.53, "optB88-vdW": -0.73}, {"member": "SiMe₂(NMe₂)₂ [bis(dimethylamino)dimethylsilane]", "r²SCAN+rVV10": -0.72, "rev-vdW-DF2": -0.62, "optB88-vdW": -0.84}, {"member": "aniline", "r²SCAN+rVV10": -0.77, "rev-vdW-DF2": -0.68, "optB88-vdW": -0.86}]}, {"quantity": "the energy of the fastest reaction's top on the full layer, from the reactants, in eV", "methods_and_checks": ["Plane-wave PAW DFT on slabs in the DFT code. Learned potentials proposed the structures, r²SCAN+rVV10 converged them, and any other method is a single point on those. Energies have no zero-point terms. Each member has the fastest of its searched reactions, by transition-state theory at 250 °C and 10 Pa, so the sort can change along the series. A product can fall back until its by-product leaves, or until a further step uses it up, which is assumed to take a second. An H atom that splits off an arriving molecule on a metal is assumed not to return. The layer is one packing in a small periodic cell, on an ideal slab, and a missing molecule repeats in every cell. A real layer has a range of gaps, and boundaries and dirt, and can spread aside to make room. A co-reactant can also change it, as by hydrolysing a silane's remaining ligands. So these numbers don't say whether a real film grows. No barrier in a layer has been checked against a measurement. Forty cases on layers were searched again, from another seed and with twice the effort. In r²SCAN+rVV10, 76 bound states moved by 0.06 eV on average (5% of the binding), and three were lower by 0.2 to 0.9 eV. 126 reactions' tops moved by 0.15 eV (13% of their mean distance from the gas's level): 12 were lower by 0.2 to 1.3 eV, and 14 higher by 0.2 to 1.0. So the fastest rate at 250 °C moved over a hundredfold on 17 of 75 faces. Both searches share their potentials and their rules for sites, and can miss the same path. These are calculated steps on ideal slabs, and no forecast of whether or where a film grows, even where the methods agree. A rule that we built on such steps called 22 of 50 published cases of selective deposition rightly (44%), where always saying “no selectivity” gets 25."], "members": [{"member": "AcOH [acetic acid]", "note": "MoCp₂H₂ → MoH(C₅H₅)₂* + H*.", "r²SCAN+rVV10": -0.07, "rev-vdW-DF2": 0.17, "optB88-vdW": -0.11}, {"member": "BuSH [butanethiol]", "note": "MoCp₂H₂ → MoH(C₅H₅)₂* + H*. Its top is a constrained structure, and no saddle. Somewhere on its path inhibitors have moved across the face, with no barrier calculated for that.", "r²SCAN+rVV10": 3.26, "rev-vdW-DF2": 3.52, "optB88-vdW": 3.38}, {"member": "Hacac [acetylacetone (enol)]", "note": "MoCp₂H₂ → C₁₀H₁₁Mo* + H*, by C–H scission. Its product has a MoC₁₀H₁₁ with no bond to the face or the layer. Whether that would stay wasn't calculated.", "r²SCAN+rVV10": 3.23, "rev-vdW-DF2": 3.31, "optB88-vdW": 3.16}, {"member": "SiMe₂(NMe₂)₂ [bis(dimethylamino)dimethylsilane]", "note": "MoCp₂H₂ → C₁₀H₁₁Mo* + H*, by C–H scission. Its top is a constrained structure, and no saddle. Somewhere on its path inhibitors have moved across the face, with no barrier calculated for that.", "r²SCAN+rVV10": 0.78, "rev-vdW-DF2": 1.04, "optB88-vdW": 0.87}, {"member": "aniline", "note": "MoCp₂H₂ → C₁₀H₁₁Mo* + H*, by C–H scission. Its top is a constrained structure, and no saddle.", "r²SCAN+rVV10": 1.71, "rev-vdW-DF2": 1.69, "optB88-vdW": 1.54}]}, {"quantity": "the whole precursor's adsorption energy on the layer with one molecule missing, in eV", "methods_and_checks": ["Plane-wave PAW DFT on slabs in the DFT code. Learned potentials proposed the structures, r²SCAN+rVV10 converged them, and any other method is a single point on those. Energies have no zero-point terms. Each member has the fastest of its searched reactions, by transition-state theory at 250 °C and 10 Pa, so the sort can change along the series. A product can fall back until its by-product leaves, or until a further step uses it up, which is assumed to take a second. An H atom that splits off an arriving molecule on a metal is assumed not to return. The layer is one packing in a small periodic cell, on an ideal slab, and a missing molecule repeats in every cell. A real layer has a range of gaps, and boundaries and dirt, and can spread aside to make room. A co-reactant can also change it, as by hydrolysing a silane's remaining ligands. So these numbers don't say whether a real film grows. No barrier in a layer has been checked against a measurement. Forty cases on layers were searched again, from another seed and with twice the effort. In r²SCAN+rVV10, 76 bound states moved by 0.06 eV on average (5% of the binding), and three were lower by 0.2 to 0.9 eV. 126 reactions' tops moved by 0.15 eV (13% of their mean distance from the gas's level): 12 were lower by 0.2 to 1.3 eV, and 14 higher by 0.2 to 1.0. So the fastest rate at 250 °C moved over a hundredfold on 17 of 75 faces. Both searches share their potentials and their rules for sites, and can miss the same path. These are calculated steps on ideal slabs, and no forecast of whether or where a film grows, even where the methods agree. A rule that we built on such steps called 22 of 50 published cases of selective deposition rightly (44%), where always saying “no selectivity” gets 25."], "members": [{"member": "AcOH [acetic acid]", "r²SCAN+rVV10": -1.05, "rev-vdW-DF2": -0.86, "optB88-vdW": -1.1}, {"member": "BuSH [butanethiol]", "r²SCAN+rVV10": -0.49, "rev-vdW-DF2": -0.48, "optB88-vdW": -0.72}, {"member": "Hacac [acetylacetone (enol)]", "r²SCAN+rVV10": -0.83, "rev-vdW-DF2": -0.69, "optB88-vdW": -0.93}, {"member": "SiMe₂(NMe₂)₂ [bis(dimethylamino)dimethylsilane]", "r²SCAN+rVV10": -2.19, "rev-vdW-DF2": -1.92, "optB88-vdW": -2.04}, {"member": "aniline", "r²SCAN+rVV10": -2.22, "rev-vdW-DF2": -1.93, "optB88-vdW": -2.09}]}, {"quantity": "the energy of the fastest reaction's top on the layer with one molecule missing, from the reactants, in eV", "methods_and_checks": ["Plane-wave PAW DFT on slabs in the DFT code. Learned potentials proposed the structures, r²SCAN+rVV10 converged them, and any other method is a single point on those. Energies have no zero-point terms. Each member has the fastest of its searched reactions, by transition-state theory at 250 °C and 10 Pa, so the sort can change along the series. A product can fall back until its by-product leaves, or until a further step uses it up, which is assumed to take a second. An H atom that splits off an arriving molecule on a metal is assumed not to return. The layer is one packing in a small periodic cell, on an ideal slab, and a missing molecule repeats in every cell. A real layer has a range of gaps, and boundaries and dirt, and can spread aside to make room. A co-reactant can also change it, as by hydrolysing a silane's remaining ligands. So these numbers don't say whether a real film grows. No barrier in a layer has been checked against a measurement. Forty cases on layers were searched again, from another seed and with twice the effort. In r²SCAN+rVV10, 76 bound states moved by 0.06 eV on average (5% of the binding), and three were lower by 0.2 to 0.9 eV. 126 reactions' tops moved by 0.15 eV (13% of their mean distance from the gas's level): 12 were lower by 0.2 to 1.3 eV, and 14 higher by 0.2 to 1.0. So the fastest rate at 250 °C moved over a hundredfold on 17 of 75 faces. Both searches share their potentials and their rules for sites, and can miss the same path. These are calculated steps on ideal slabs, and no forecast of whether or where a film grows, even where the methods agree. A rule that we built on such steps called 22 of 50 published cases of selective deposition rightly (44%), where always saying “no selectivity” gets 25."], "members": [{"member": "AcOH [acetic acid]", "note": "MoCp₂H₂ → MoH(C₅H₅)₂* + H*. Somewhere on its path inhibitors have moved across the face, with no barrier calculated for that.", "r²SCAN+rVV10": -0.55, "rev-vdW-DF2": -0.38, "optB88-vdW": -0.37}, {"member": "BuSH [butanethiol]", "note": "MoCp₂H₂ → C₁₀H₁₁Mo* + H*, by C–H scission. Its top is a constrained structure, and no saddle. Somewhere on its path inhibitors have moved across the face, with no barrier calculated for that.", "r²SCAN+rVV10": 0.61, "rev-vdW-DF2": 0.8, "optB88-vdW": 0.5}, {"member": "Hacac [acetylacetone (enol)]", "note": "MoCp₂H₂ → C₁₀H₁₁Mo* + H*, by C–H scission.", "r²SCAN+rVV10": 1.07, "rev-vdW-DF2": 1.38, "optB88-vdW": 1.32}, {"member": "SiMe₂(NMe₂)₂ [bis(dimethylamino)dimethylsilane]", "note": "MoCp₂H₂ → MoH(C₅H₅)₂* + H*.", "r²SCAN+rVV10": -2.01, "rev-vdW-DF2": -1.74, "optB88-vdW": -1.73}, {"member": "aniline", "note": "MoCp₂H₂ → MoH(C₅H₅)₂* + H*.", "r²SCAN+rVV10": -1.97, "rev-vdW-DF2": -1.62, "optB88-vdW": -1.49}]}]}